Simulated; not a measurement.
{"formula": "Pt6AlGe", "space_group": "P4/mmm", "property": "Bader charges", "method": {"name": "r²SCAN, with Bader's analysis of the density", "program": "our DFT code", "known_error": "In our tests on over 100 crystals, our DFT code's and VASP's mean charges of an element differed by 0.01 e in the median, and by about 0.3 e at most, in perchlorates, where our DFT code's match a calculation with all the electrons."}, "notes": ["Sites are numbered by element in the order of the structure's list, and are given only where an element's atoms differ by 0.05 e or more.", "A Bader charge is not an oxidation state: in a salt it's usually smaller, and in an alloy it also counts how the atoms share the space.", "Our own script averages the atoms' charges, and gives any maximum of the density on a bond between two like atoms of a non-metal or metalloid to those atoms.", "Electrons between the atoms, as in an electride, count as an atom's unless the density has a maximum there.", "The values leave out spin–orbit coupling."], "values": {"mean_charges_e": {"Pt": -0.5, "Al": 2.19, "Ge": 0.8}, "charges_of_unlike_sites_e": {"Pt1": -0.65, "Pt2": -0.32, "Pt3": -0.5}, "mean_basin_volumes_Å3": {"Pt": 17.1, "Al": 5.1, "Ge": 12.0}}, "structure": {"cell": {"a": 3.903, "c": 7.851}, "sites": [["Pt", "1a", 0, 0, 0], ["Pt", "1b", 0, 0, 0.5], ["Pt", "4i", 0, 0.5, 0.2451], ["Al", "1c", 0.5, 0.5, 0], ["Ge", "1d", 0.5, 0.5, 0.5]], "relaxed_in": "r²SCAN", "starting_structure": "a guess, made by putting other elements into another crystal's structure, and relaxing or resizing it with learned potentials"}, "ground_state": {"method": "r²SCAN", "program": "our DFT code", "energy_above_hull_meV_per_atom": 40, "magnetic_order": "none"}, "notes_on_the_results": {"notes": ["The remaining notes are on the crystal's structure and ground state.", "Another structure of this formula, one built by analogy with a form of Pt₆GaGe, in space group I-42m, lies 30 meV per atom below the crystal."]}, "run_times": {"this_property": ["Our DFT code, r²SCAN single point with Bader charges (8 atoms, 810 k-points): 28 s on 4 vCPUs (Intel Xeon)."]}}